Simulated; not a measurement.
{"subject": "Diffusion of Rh's own atoms along the coherent interface of Rh(111) with Ru(0001)", "series": ["Solutes and the host's own atoms diffusing along the coherent interface of Rh(111) with Ru(0001), in which the moving element changes", "Diffusion of the host's own atoms along interfaces of Rh (fcc), in which the liner or cap changes"], "method": "Plane-wave PAW r²SCAN, at a cutoff of 450 eV, with no spin–orbit coupling, zero-point energy, tunnelling or entropy. The periodic cell has 132 sites and one defect, 9.3 Å from its images. Its size is fixed, as are the atoms at its second interface, 15.4 Å away through the Rh and 8.5 Å on the other side. The perfect crystal's cell has 108 sites, and meshes that are about as dense. A learned potential proposed the defect's forms and the hops between them, some of several atoms at once, from 4.5 Å into the Rh, where heights are negative, to 1.0 Å beyond the interface. An optimiser of ours then relaxed on r²SCAN's forces the forms that might be lowest, and the forms and saddles of the lowest routes, aiming at 0.03 eV/Å, on 6 k-points and with a Gaussian smearing of 0.25 eV. Those runs had no spin. Hops in which atoms pass from site to site in a ring round the cell were left out. Each relaxed hop was traced from end to end, in steps that move no atom by more than about 1 Å, so a short one may have no points but its ends and its top. No frequencies were calculated. Each energy is a single point on 33 k-points, with a search for lower electronic states, extrapolated from a smearing of 0.15 eV. There the program solves a few k-points and interpolates to the rest, and the search's trials take a coarser mesh. The other methods are such single points on r²SCAN's deciding structures, on 33 k-points, scaled to their own volume of Rh: PBEsol (360 eV, lengths × 0.9943) and RPBE (360 eV, lengths × 1.0142). Lengths, charges and moments are r²SCAN's. A route is a chain of hops that carries the defect on without end, at least partly along the named direction, and its migration barrier is its highest point over that defect's lowest form. An activation energy adds the cost of forming that defect, with the host's atoms taken from or given to the perfect crystal.", "known_errors": "In random cases without a gap, a second search, twice as hard and on another potential, changed the easiest direction's value by 0.03 eV on average (2% of the mean value), and by over 0.1 eV in 4 of 32, and the other direction's by 0.02 eV on average (1% of the mean value), and by over 0.1 eV in 3 of 32. In tests, mostly of metals' grain boundaries, a new search in a cell of about twice the area changed the easiest direction's value by 0.15 eV on average (8% of the mean value), and by over 0.1 eV in 7 of 12, and the other direction's by 0.13 eV on average (6% of the mean value), and by over 0.1 eV in 3 of 11. One ordered boundary or interface at 0 K isn't a real one, which is more disordered and has many routes.", "lab_check": "This sort missed its lab check, of activation energies along wires' interfaces. Differences between liners or caps were off by 0.39 eV, or 128% of their measured size. Real liners and caps are often amorphous, and ours are crystals.", "clean_interface": {"method": "r²SCAN", "surface_cells_of_wire_and_partner": [1, 1], "angle_between_their_shortest_lattice_vectors_deg": 0.0, "wire_strain_percent": 0, "partner_principal_strains_percent": [-0.6, -0.6], "wire_thickness_A": 15.4, "partner_thickness_A": 8.5, "wire_atoms_in_a_full_layer": 12, "wire_atoms_added_at_the_interface": 0, "wires_outer_layers": [{"atoms": 12, "spacing_from_the_partners_first_layer_A": 2.16}], "pairs_across_the_interface": {"Rh-Ru": {"shortest_A": 2.66, "within_3.46_A": {"pairs_per_nm2": 48.0, "mean_A": 2.66}}}, "work_of_separation_J_m2": 5.1, "work_of_parting_one_layer_within_the_wire_J_m2": 4.34, "found_by": "learned potentials' searches over translations and the number of the wire's atoms, with the lowest forms relaxed in r²SCAN. The orientation and termination were chosen, and the interface was kept sharp."}, "in_the_perfect_crystal": [{"defect": "the Rh vacancy", "searched": {"PET-MAD": {"starts": 5, "forms": 1, "paths": 1}, "r²SCAN": {"forms": 1, "paths": 1}}, "forms": [{"form": "A", "emptiest_Rh_site_before_it_was_emptied": {"neighbours_A": {"Rh": [2.69, 2.69, 2.69, 2.69, 2.69, 2.69, 2.69, 2.69, 2.69, 2.69, 2.69, 2.69]}, "next_atom_beyond_those_A": 3.8, "Voronoi_volume_A3": 13.7}, "nearest_atom_to_that_site_now_A": 2.64, "over_the_lowest_form_eV": {"r²SCAN": 0.0}}], "formation_energy_eV": {"r²SCAN": 1.81, "PBEsol": 2.05, "RPBE": 1.69}, "main_hops": [{"hop": 1, "between_forms": ["A", "A"], "atoms_that_move_A": [["Rh", 2.6]], "Rh_at_the_top": {"neighbours_A": {"Rh": [2.46, 2.46, 2.46, 2.46, 2.9, 2.9, 2.9, 2.9]}, "next_atom_beyond_those_A": 3.53, "Voronoi_volume_A3": 17.2, "Bader_charge_e": 0.08}, "top_over_its_two_ends_eV": {"r²SCAN": [1.89, 1.89]}, "top_over_the_lowest_form_eV": {"r²SCAN": 1.89}}], "lowest_route_in_any_direction": {"hops_in_a_repeat": 1, "repeat_A": 2.69, "highest_hop": 1, "migration_barrier_eV": {"r²SCAN": 1.89, "PBEsol": 2.03, "RPBE": 1.74}}}, {"defect": "the Rh interstitial", "searched": {"PET-MAD": {"starts": 40, "forms": 3, "paths": 820}, "r²SCAN": {"forms": 3, "paths": 1, "further_tops_looked_at": 4}}, "forms": [{"form": "A", "Rh_atom_farthest_off_a_site": {"neighbours_A": {"Rh": [2.32, 2.32, 2.32, 2.32, 2.32, 2.32]}, "next_atom_beyond_those_A": 3.26, "Voronoi_volume_A3": 12.1, "from_the_nearest_Rh_site_A": 1.9, "Bader_charge_e": -0.0}, "host_atoms_well_off_their_sites": 1, "over_the_lowest_form_eV": {"r²SCAN": 0.0}}, {"form": "B", "Rh_atom_farthest_off_a_site": {"neighbours_A": {"Rh": [2.17, 2.36, 2.36, 2.37, 2.37, 2.73, 2.86, 2.87, 2.88, 2.88]}, "next_atom_beyond_those_A": 3.76, "Voronoi_volume_A3": 12.3, "from_the_nearest_Rh_site_A": 1.09, "Bader_charge_e": -0.01}, "host_atoms_well_off_their_sites": 2, "over_the_lowest_form_eV": {"r²SCAN": 0.24}}], "formation_energy_eV": {"r²SCAN": 6.5, "PBEsol": 7.09, "RPBE": 6.0}, "main_hops": [{"hop": 1, "between_forms": ["B", "A"], "atoms_that_move_A": [["Rh", 0.82]], "Rh_at_the_top": {"neighbours_A": {"Rh": [2.18, 2.33, 2.34, 2.34, 2.35, 2.58]}, "next_atom_beyond_those_A": 2.95, "Voronoi_volume_A3": 12.1, "Bader_charge_e": -0.0}, "top_over_its_two_ends_eV": {"r²SCAN": [0.02, 0.26]}, "top_over_the_lowest_form_eV": {"r²SCAN": 0.26}}], "lowest_route_in_any_direction": {"hops_in_a_repeat": 2, "repeat_A": 3.8, "highest_hop": 1, "migration_barrier_eV": {"r²SCAN": 0.26, "PBEsol": 0.18, "RPBE": 0.2}}}], "at_the_interface": [{"defect": "the Rh vacancy", "searched": {"PET-MAD": {"starts": 10, "forms": 2, "paths": 5}, "r²SCAN": {"forms": 2, "paths": 2}}, "forms": [{"form": "A", "emptiest_Rh_site_before_it_was_emptied": {"height_A": -3.31, "neighbours_A": {"Rh": [2.68, 2.68, 2.68, 2.69, 2.69, 2.69, 2.69, 2.69, 2.69, 2.72, 2.72, 2.72]}, "next_atom_beyond_those_A": 3.8, "Voronoi_volume_A3": 13.8}, "nearest_atom_to_that_site_now_A": 2.64, "over_the_lowest_form_eV": {"r²SCAN": 0.0}}, {"form": "B", "emptiest_Rh_site_before_it_was_emptied": {"height_A": -1.08, "neighbours_A": {"Ru": [2.66, 2.66, 2.66], "Rh": [2.69, 2.69, 2.69, 2.69, 2.69, 2.69, 2.72, 2.72, 2.72]}, "next_atom_beyond_those_A": 3.78, "Voronoi_volume_A3": 13.7}, "nearest_atom_to_that_site_now_A": 2.63, "over_the_lowest_form_eV": {"r²SCAN": 0.32}}], "formation_energy_eV": {"r²SCAN": 1.79, "PBEsol": 2.02, "RPBE": 1.68}, "main_hops": [{"hop": 1, "between_forms": ["A", "A"], "atoms_that_move_A": [["Rh", 2.6]], "Rh_at_the_top": {"height_A": -3.31, "neighbours_A": {"Rh": [2.44, 2.45, 2.47, 2.48, 2.88, 2.88, 2.95, 2.95]}, "next_atom_beyond_those_A": 3.51, "Voronoi_volume_A3": 17.3, "Bader_charge_e": 0.06}, "top_over_its_two_ends_eV": {"r²SCAN": [1.85, 1.85]}, "top_over_the_lowest_form_eV": {"r²SCAN": 1.85}}], "lowest_route_along_[-101]": {"hops_in_a_repeat": 1, "repeat_A": {"[-101]": 2.69, "[1-21]": 0.0}, "highest_hop": 1, "migration_barrier_eV": {"r²SCAN": 1.85, "PBEsol": 1.98, "RPBE": 1.69}}, "lowest_route_along_[1-21]": {"hops_in_a_repeat": 1, "repeat_A": {"[-101]": 1.34, "[1-21]": 2.33}, "highest_hop": 1, "migration_barrier_eV": {"r²SCAN": 1.85, "PBEsol": 1.98, "RPBE": 1.69}}}, {"defect": "the Rh interstitial", "searched": {"PET-MAD": {"starts": 83, "forms": 10, "paths": 2008}, "r²SCAN": {"forms": 7, "paths": 2, "further_tops_looked_at": 10}}, "forms": [{"form": "A", "Rh_atom_farthest_off_a_site": {"height_A": -4.38, "neighbours_A": {"Rh": [2.31, 2.32, 2.32, 2.32, 2.33, 2.33]}, "next_atom_beyond_those_A": 3.23, "Voronoi_volume_A3": 12.1, "from_the_nearest_Rh_site_A": 1.88, "Bader_charge_e": -0.01}, "host_atoms_well_off_their_sites": 1, "over_the_lowest_form_eV": {"r²SCAN": 0.0}}, {"form": "B", "Rh_atom_farthest_off_a_site": {"height_A": -2.34, "neighbours_A": {"Rh": [2.3, 2.3, 2.3, 2.34, 2.35, 2.35]}, "next_atom_beyond_those_A": 3.18, "Voronoi_volume_A3": 12.1, "from_the_nearest_Rh_site_A": 1.83, "Bader_charge_e": -0.03}, "host_atoms_well_off_their_sites": 1, "over_the_lowest_form_eV": {"r²SCAN": 0.07}}, {"form": "C", "Rh_atom_farthest_off_a_site": {"height_A": -2.69, "neighbours_A": {"Rh": [2.18, 2.35, 2.35, 2.38, 2.38]}, "next_atom_beyond_those_A": 2.73, "Voronoi_volume_A3": 12.3, "from_the_nearest_Rh_site_A": 1.11, "Bader_charge_e": -0.04}, "host_atoms_well_off_their_sites": 2, "over_the_lowest_form_eV": {"r²SCAN": 0.15}}, {"form": "D", "Rh_atom_farthest_off_a_site": {"height_A": -4.75, "neighbours_A": {"Rh": [2.17, 2.34, 2.34, 2.38, 2.38]}, "next_atom_beyond_those_A": 2.68, "Voronoi_volume_A3": 12.2, "from_the_nearest_Rh_site_A": 1.14, "Bader_charge_e": -0.0}, "host_atoms_well_off_their_sites": 2, "over_the_lowest_form_eV": {"r²SCAN": 0.3}}], "formation_energy_eV": {"r²SCAN": 6.39, "PBEsol": 7.02, "RPBE": 5.83}, "main_hops": [{"hop": 1, "between_forms": ["C", "C"], "atoms_that_move_A": [["Rh", 1.21], ["Rh", 0.86], ["Rh", 0.86]], "Rh_at_the_top": {"height_A": -3.95, "neighbours_A": {"Rh": [2.18, 2.36, 2.36, 2.37, 2.37]}, "next_atom_beyond_those_A": 2.74, "Voronoi_volume_A3": 12.3, "Bader_charge_e": -0.02}, "top": "Its higher end, as no barrier was found between the two.", "top_over_its_two_ends_eV": {"r²SCAN": [0.0, 0.0]}, "top_over_the_lowest_form_eV": {"r²SCAN": 0.15}}, {"hop": 2, "between_forms": ["C", "B"], "atoms_that_move_A": [["Rh", 0.72]], "Rh_at_the_top": {"height_A": -2.55, "neighbours_A": {"Rh": [2.2, 2.31, 2.31, 2.36, 2.36, 2.53]}, "next_atom_beyond_those_A": 2.97, "Voronoi_volume_A3": 12.1, "Bader_charge_e": -0.03}, "top_over_its_two_ends_eV": {"r²SCAN": [0.02, 0.1]}, "top_over_the_lowest_form_eV": {"r²SCAN": 0.17}}], "lowest_route_along_[-101]": {"hops_in_a_repeat": 3, "repeat_A": {"[-101]": 2.69, "[1-21]": 4.65}, "highest_hop": 2, "migration_barrier_eV": {"r²SCAN": 0.17, "PBEsol": 0.11, "RPBE": 0.13}}, "lowest_route_along_[1-21]": {"hops_in_a_repeat": 3, "repeat_A": {"[-101]": 2.69, "[1-21]": 4.65}, "highest_hop": 2, "migration_barrier_eV": {"r²SCAN": 0.17, "PBEsol": 0.11, "RPBE": 0.13}}}], "result": {"in the perfect crystal": {"carried_in_r²SCAN_by": "the Rh vacancy", "activation_energy_eV": {"r²SCAN": 3.7, "PBEsol": 4.07, "RPBE": 3.44}}, "along [-101]": {"carried_in_r²SCAN_by": "the Rh vacancy", "activation_energy_eV": {"r²SCAN": 3.64, "PBEsol": 4.0, "RPBE": 3.38}}, "along [1-21]": {"carried_in_r²SCAN_by": "the Rh vacancy", "activation_energy_eV": {"r²SCAN": 3.64, "PBEsol": 4.0, "RPBE": 3.38}}, "easiest_direction_less_the_perfect_crystal_eV": {"r²SCAN": -0.07, "PBEsol": -0.08, "RPBE": -0.06}, "agreement": "The methods agree on the sign. In r²SCAN, PBEsol and RPBE the activation energy is lower along the interface. They span 0.02 eV, or 25% of the largest.", "log10_rates": {"about": "The common logarithm of (kT/h) exp(−E/kT), per second, with that activation energy as E. The prefactor is assumed, and entropies and correlation are left out, so it may be off by a few powers of ten.", "at_100_C": {"easiest direction": {"r²SCAN": -36.3, "PBEsol": -41.1, "RPBE": -32.8, "spread": 8.3}, "perfect crystal": {"r²SCAN": -37.1, "PBEsol": -42.1, "RPBE": -33.6, "spread": 8.5}}, "at_400_C": {"easiest direction": {"r²SCAN": -14.1, "PBEsol": -16.8, "RPBE": -12.2, "spread": 4.6}, "perfect crystal": {"r²SCAN": -14.6, "PBEsol": -17.3, "RPBE": -12.6, "spread": 4.7}}}}, "structures": {"of": "the Rh vacancy, at the interface, relaxed in r²SCAN", "cell_A": [[8.0618, 4.6545, 0.0], [-8.0618, 4.6545, 0.0], [1.3436, -0.7757, 23.9322]], "interface_at_z_A": 11.97, "symbols": "Ru Ru Ru Ru Ru Ru Ru Ru Ru Ru Ru Ru Rh Rh Rh Rh Rh Rh Rh Rh Rh Rh Rh Rh Ru Ru Ru Ru Ru Ru Ru Ru Ru Ru Ru Ru Ru Ru Ru Ru Ru Ru Ru Ru Ru Ru Ru Ru Ru Ru Ru Ru Ru Ru Ru Ru Ru Ru Ru Ru Rh Rh Rh Rh Rh Rh Rh Rh Rh Rh Rh Rh Rh Rh Rh Rh Rh Rh Rh Rh Rh Rh Rh Rh Rh Rh Rh Rh Rh Rh Rh Rh Rh Rh Rh Rh Rh Rh Rh Rh Rh Rh Rh Rh Rh Rh Rh Rh Rh Rh Rh Rh Rh Rh Rh Rh Rh Rh Rh Rh Rh Rh Rh Rh Rh Rh Rh Rh Rh Rh Rh", "lowest_form_A": [[-1.35, 2.33, 19.42], [-2.7, 4.66, 19.42], [2.68, 0.0, 19.42], [1.33, 2.33, 19.42], [-0.01, 4.66, 19.42], [4.02, 2.33, 19.42], [2.68, 4.66, 19.42], [1.33, 6.99, 19.42], [6.71, 2.33, 19.42], [5.36, 4.66, 19.42], [4.02, 6.99, 19.42], [8.05, 4.66, 19.42], [-4.04, 3.88, 21.58], [-5.38, 6.21, 21.58], [-0.01, 1.56, 21.58], [-1.35, 3.88, 21.58], [-2.7, 6.21, 21.58], [1.33, 3.88, 21.58], [-0.01, 6.21, 21.58], [-1.35, 8.54, 21.58], [4.02, 3.88, 21.58], [2.68, 6.21, 21.58], [1.33, 8.54, 21.58], [5.36, 6.21, 21.58], [-4.04, 3.88, 13.05], [-1.35, 2.33, 15.16], [-4.04, 3.89, 17.3], [-5.38, 6.21, 13.04], [-2.7, 4.66, 15.16], [-5.38, 6.21, 17.3], [-0.02, 1.56, 13.03], [2.68, 0.0, 15.16], [-0.01, 1.56, 17.3], [-1.36, 3.88, 13.05], [1.33, 2.33, 15.15], [-1.35, 3.89, 17.3], [-2.7, 6.2, 13.03], [-0.01, 4.66, 15.16], [-2.7, 6.21, 17.3], [1.33, 3.89, 13.04], [4.02, 2.33, 15.16], [1.34, 3.89, 17.3], [-0.01, 6.21, 13.04], [2.68, 4.66, 15.16], [-0.01, 6.21, 17.3], [-1.35, 8.54, 13.04], [1.34, 6.99, 15.15], [-1.35, 8.54, 17.3], [4.02, 3.89, 13.04], [6.71, 2.33, 15.16], [4.02, 3.88, 17.3], [2.69, 6.22, 13.03], [5.37, 4.66, 15.16], [2.68, 6.21, 17.3], [1.34, 8.54, 13.04], [4.02, 6.99, 15.16], [1.33, 8.54, 17.3], [5.36, 6.22, 13.05], [8.05, 4.66, 15.15], [5.36, 6.21, 17.3], [-2.7, 3.11, 23.82], [-2.7, 3.11, 2.08], [-1.36, 2.33, 4.28], [-4.02, 3.87, 6.49], [-1.36, 2.33, 10.86], [-4.04, 5.44, 23.82], [-4.04, 5.43, 2.08], [-2.7, 4.65, 4.28], [-5.39, 6.21, 6.47], [-4.02, 5.4, 8.65], [-2.7, 4.65, 10.86], [1.33, 0.78, 23.82], [1.34, 0.78, 2.09], [2.68, 0.0, 4.28], [-0.02, 1.56, 6.48], [1.33, 0.78, 8.65], [2.69, -0.0, 10.87], [-0.01, 3.11, 23.82], [-0.01, 3.1, 2.08], [1.33, 2.33, 4.28], [-1.38, 3.87, 6.49], [-0.05, 3.1, 8.65], [1.33, 2.32, 10.88], [-1.35, 5.44, 23.82], [-1.36, 5.43, 2.08], [-0.01, 4.66, 4.28], [-2.7, 6.2, 6.48], [-1.38, 5.4, 8.65], [-0.02, 4.65, 10.87], [2.68, 3.11, 23.82], [2.68, 3.11, 2.08], [4.02, 2.33, 4.28], [1.33, 3.89, 6.47], [2.68, 3.1, 8.66], [4.02, 2.33, 10.88], [1.33, 5.44, 23.82], [1.33, 5.43, 2.09], [2.68, 4.66, 4.28], [-0.01, 6.21, 6.47], [1.33, 5.43, 8.65], [2.67, 4.66, 10.88], [-0.01, 7.76, 23.82], [-0.01, 7.76, 2.08], [1.34, 6.99, 4.28], [-1.36, 8.54, 6.47], [-0.01, 7.76, 8.65], [1.33, 6.98, 10.88], [5.36, 3.11, 23.82], [5.36, 3.11, 2.09], [6.71, 2.33, 4.28], [4.03, 3.88, 6.47], [5.36, 3.11, 8.65], [6.7, 2.33, 10.88], [4.02, 5.44, 23.82], [4.02, 5.43, 2.08], [5.36, 4.66, 4.28], [2.69, 6.22, 6.48], [4.04, 5.47, 8.65], [5.36, 4.67, 10.87], [2.68, 7.76, 23.82], [2.68, 7.76, 2.08], [4.02, 6.99, 4.28], [1.34, 8.54, 6.47], [2.72, 7.76, 8.65], [4.03, 6.99, 10.86], [6.71, 5.44, 23.82], [6.71, 5.43, 2.08], [8.05, 4.66, 4.28], [5.36, 6.23, 6.49], [6.69, 5.47, 8.65], [8.06, 4.66, 10.88]], "top_of_the_easiest_route_A": [[-1.35, 2.33, 19.42], [-2.7, 4.66, 19.42], [2.68, 0.0, 19.42], [1.33, 2.33, 19.42], [-0.01, 4.66, 19.42], [4.02, 2.33, 19.42], [2.68, 4.66, 19.42], [1.33, 6.99, 19.42], [6.71, 2.33, 19.42], [5.36, 4.66, 19.42], [4.02, 6.99, 19.42], [8.05, 4.66, 19.42], [-4.04, 3.88, 21.58], [-5.38, 6.21, 21.58], [-0.01, 1.56, 21.58], [-1.35, 3.88, 21.58], [-2.7, 6.21, 21.58], [1.33, 3.88, 21.58], [-0.01, 6.21, 21.58], [-1.35, 8.54, 21.58], [4.02, 3.88, 21.58], [2.68, 6.21, 21.58], [1.33, 8.54, 21.58], [5.36, 6.21, 21.58], [-4.02, 3.9, 13.06], [-1.34, 2.33, 15.17], [-4.04, 3.89, 17.3], [-5.37, 6.21, 13.04], [-2.68, 4.67, 15.17], [-5.38, 6.22, 17.3], [0.0, 1.58, 13.04], [2.69, 0.01, 15.16], [-0.0, 1.56, 17.3], [-1.32, 3.89, 13.07], [1.35, 2.34, 15.16], [-1.34, 3.89, 17.3], [-2.68, 6.24, 13.07], [0.01, 4.66, 15.16], [-2.69, 6.22, 17.3], [1.36, 3.89, 13.05], [4.03, 2.34, 15.17], [1.34, 3.89, 17.3], [0.01, 6.22, 13.05], [2.69, 4.67, 15.15], [-0.0, 6.22, 17.3], [-1.34, 8.56, 13.05], [1.35, 6.99, 15.16], [-1.35, 8.55, 17.3], [4.04, 3.88, 13.03], [6.72, 2.34, 15.16], [4.03, 3.89, 17.3], [2.71, 6.24, 13.03], [5.37, 4.67, 15.16], [2.68, 6.22, 17.3], [1.37, 8.55, 13.03], [4.03, 7.0, 15.16], [1.34, 8.54, 17.3], [5.37, 6.23, 13.04], [8.07, 4.66, 15.15], [5.37, 6.22, 17.3], [-2.71, 3.1, 23.81], [-2.72, 3.09, 2.07], [-1.39, 2.33, 4.28], [-4.14, 3.83, 6.35], [-1.32, 2.34, 10.87], [-4.05, 5.43, 23.82], [-4.06, 5.42, 2.07], [-2.73, 4.64, 4.27], [-5.41, 6.19, 6.48], [-3.36, 4.27, 8.65], [-2.63, 4.69, 10.98], [1.32, 0.77, 23.81], [1.31, 0.77, 2.07], [2.64, -0.0, 4.24], [-0.06, 1.55, 6.48], [1.37, 0.79, 8.64], [2.73, 0.02, 10.82], [-0.02, 3.1, 23.82], [-0.03, 3.09, 2.09], [1.3, 2.32, 4.28], [-1.44, 3.86, 6.55], [-0.05, 3.08, 8.66], [1.37, 2.33, 10.87], [-1.36, 5.43, 23.82], [-1.38, 5.42, 2.08], [-0.05, 4.64, 4.29], [-2.76, 6.15, 6.54], [-1.25, 5.5, 8.7], [0.02, 4.65, 10.89], [2.66, 3.1, 23.82], [2.66, 3.09, 2.08], [4.0, 2.31, 4.28], [1.29, 3.86, 6.47], [2.68, 3.08, 8.65], [4.04, 2.35, 10.87], [1.32, 5.43, 23.82], [1.31, 5.42, 2.08], [2.65, 4.63, 4.27], [-0.03, 6.2, 6.47], [1.35, 5.4, 8.65], [2.71, 4.68, 10.88], [-0.02, 7.76, 23.82], [-0.04, 7.75, 2.09], [1.31, 6.97, 4.27], [-1.4, 8.51, 6.47], [-0.03, 7.79, 8.65], [1.35, 6.99, 10.87], [5.35, 3.1, 23.82], [5.34, 3.1, 2.09], [6.68, 2.31, 4.29], [3.99, 3.84, 6.48], [5.33, 3.08, 8.66], [6.72, 2.36, 10.89], [4.01, 5.42, 23.82], [4.0, 5.42, 2.07], [5.34, 4.64, 4.28], [2.66, 6.17, 6.46], [4.05, 5.45, 8.64], [5.38, 4.69, 10.87], [2.66, 7.75, 23.82], [2.65, 7.75, 2.06], [4.0, 6.96, 4.24], [1.29, 8.54, 6.46], [2.58, 7.7, 8.61], [4.06, 7.02, 10.82], [6.69, 5.43, 23.82], [6.69, 5.43, 2.08], [8.02, 4.65, 4.27], [5.33, 6.2, 6.48], [6.69, 5.45, 8.65], [8.08, 4.67, 10.88]]}, "run_times": ["search for forms and paths on the learned potential PET-MAD, 2 runs (131 to 133 atoms): 151 to 5,223 s each on 16 vCPUs (AMD EPYC).", "r²SCAN relaxations of forms, paths and saddles in the DFT code, 23 runs (107 to 133 atoms): 223 to 3,294 s each on 8 vCPUs (AMD EPYC, AMD EPYC 9755, Intel Xeon).", "search for forms and paths on the learned potential PET-MAD, 14 runs (107 to 133 atoms): 3 to 1,868 s each on 8 vCPUs (AMD EPYC, Intel Xeon).", "r²SCAN single point, with a search for lower electronic states, in the DFT code, 8 runs (131 to 133 atoms): 863 to 2,612 s each on 16 vCPUs (AMD EPYC, Intel Xeon).", "PBEsol stresses of the perfect crystal, for its lattice, in the DFT code (1 atoms): 6 s on 16 vCPUs (AMD EPYC).", "PBEsol single point, with a search for lower electronic states, in the DFT code, 5 runs (131 to 133 atoms): 353 to 977 s each on 16 vCPUs (AMD EPYC, Intel Xeon).", "RPBE stresses of the perfect crystal, for its lattice, in the DFT code (1 atoms): 5 s on 16 vCPUs (AMD EPYC).", "RPBE single point, with a search for lower electronic states, in the DFT code, 5 runs (131 to 133 atoms): 445 to 889 s each on 16 vCPUs (AMD EPYC, Intel Xeon).", "r²SCAN single point, with a search for lower electronic states, in the DFT code, 5 runs (107 to 132 atoms): 33 to 47 s each on one H200.", "PBEsol single point, with a search for lower electronic states, in the DFT code (132 atoms): 22 s on one H200.", "RPBE single point, with a search for lower electronic states, in the DFT code (132 atoms): 23 s on one H200.", "PBEsol single point, with a search for lower electronic states, in the DFT code, 5 runs (107 to 109 atoms): 139 to 403 s each on 8 vCPUs (AMD EPYC).", "RPBE single point, with a search for lower electronic states, in the DFT code, 5 runs (107 to 109 atoms): 245 to 458 s each on 8 vCPUs (AMD EPYC).", "r²SCAN single point, with a search for lower electronic states, in the DFT code, 2 runs (109 atoms): 35 to 36 s each on one H100."]}